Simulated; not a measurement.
{"formula": "YPtGeSi", "space_group": "Cmcm", "property": "orbital make-up of the electronic states", "method": {"name": "r²SCAN, with Löwdin's projections of the states", "program": "our DFT code", "known_error": "In our tests on 61 crystals, our DFT code and VASP agreed within 0.05 eV on a centre and 1 point on a share nine times in ten, but another choice of orbitals often changes a share by 10 to 60% of itself, and typically moves a centre by 0.1 eV, or by 0.3 for an early metal's d and 0.7 for a metal's p."}, "notes": ["Our DFT code projects the states on free atoms' orbitals, made orthogonal by Löwdin's method, and our own script averages over energy, so counts and shares are approximate.", "A shell's centre is the mean energy of the middle 80% of its filled states, over all its element's atoms, and its marks are the means around their 10% and 90% points. Its count includes its share of the bonds, so a formally empty shell has one too.", "Energies are from the Fermi level, and states are counted down to −12 eV, or −17 for Y 4d, Ge 4s, Ge 4p and Si 3p. A shell may have gaps between its marks, so its centre is a mean and needn't be a level. Weight in a distant band can pull a mark far out, and the centre too.", "Densities of states are of both spins, and are converged to about 5%, except beside narrow peaks and in dips. Those at the Fermi level are averaged over about 0.1 eV, so beside a steep edge they take in its tail.", "The rest of the states lies in shells that aren't named, such as most elements' outer s, or in no orbital, as between the atoms. Most metals' empty p shells aren't projected on, so their neighbours' counts and shares take in part of that weight.", "The d shell of Y is wide enough to take in part of the neighbours' states, so its weight in the filled states and at the Fermi level can be too high.", "These states are calculated without spin–orbit coupling, which would split Pt 5d."], "structure": {"cell": {"a": 4.135, "b": 17.066, "c": 4.261}, "sites": [["Y", "4c", 0, 0.1074, 0.25], ["Pt", "4c", 0, 0.3201, 0.25], ["Ge", "4c", 0, 0.4638, 0.25], ["Si", "4c", 0, 0.7479, 0.25]], "relaxed_in": "r²SCAN", "starting_structure": "a guess, made by putting other elements into another crystal's structure, and relaxing or resizing it with learned potentials"}, "values": {"filled_shells": {"Y 4d": {"electrons_per_atom": 2.1, "centre_eV": -2.86, "lower_mark_eV": -8.6, "upper_mark_eV": -0.5}, "Pt 5d": {"electrons_per_atom": 8.9, "centre_eV": -4.91, "lower_mark_eV": -7.0, "upper_mark_eV": -2.7}, "Ge 4s": {"electrons_per_atom": 1.4, "centre_eV": -9.24, "lower_mark_eV": -11.6, "upper_mark_eV": -3.0}, "Ge 4p": {"electrons_per_atom": 2.9, "centre_eV": -3.63, "lower_mark_eV": -7.8, "upper_mark_eV": -1.0}, "Si 3p": {"electrons_per_atom": 2.8, "centre_eV": -4.57, "lower_mark_eV": -8.4, "upper_mark_eV": -1.1}}, "states_at_the_fermi_level_per_eV_per_atom": 0.26, "mean_states_per_eV_per_atom_in_ranges_from_the_fermi_level": {"−1.5 to 0 eV": 0.39, "−0.3 to 0 eV": 0.26, "0 to 0.3 eV": 0.25, "0 to 1.5 eV": 0.28}, "shares_at_the_fermi_level_percent": {"Y 4d": 38, "Ge 4p": 19, "Si 3p": 15, "Pt 5d": 13, "Ge 4s": 3, "the rest": 13}, "states_at_the_fermi_level_per_eV_per_atom_of_its_element": {"Y 4d": 0.39, "Pt 5d": 0.14, "Ge 4s": 0.029, "Ge 4p": 0.2, "Si 3p": 0.15}}, "ground_state": {"method": "r²SCAN", "program": "our DFT code", "energy_above_hull_meV_per_atom": 0, "magnetic_order": "none"}, "notes_on_the_results": {"notes": ["Within 1.5 eV of the Fermi level the density of states, per eV and atom and averaged over about 0.1 eV, is highest (0.50) at −1.15 eV. Within 1.5 eV of the Fermi level it is lowest (0.24) at +0.70 eV."]}, "run_times": {"this_property": ["Our DFT code, r²SCAN single point with density of states (8 atoms, 648 k-points, 16×16×16 k-mesh for the density of states): 40 s on 16 vCPUs (Intel Xeon)."]}}